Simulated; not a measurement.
{"subject": "Diffusion of P in place of Si, with one Si vacancy, along the Σ5 (310)[001] symmetric tilt boundary of NiSi2 (fluorite)", "series": ["Vacancies, alone or with a guest, diffusing along the Σ5 (310)[001] symmetric tilt boundary of NiSi2 (fluorite), in which the moving element changes", "Diffusion of P in place of Si, with one Si vacancy, along grain boundaries of NiSi2 (fluorite), in which the boundary changes"], "method": "Plane-wave PAW r²SCAN, at a cutoff of 480 eV, with no spin–orbit coupling, zero-point energy, tunnelling or entropy. The periodic cell has 168 sites and one defect, 10.1 Å from its images. Its size is fixed, as are the atoms at its second boundary, 12.3 Å away. The perfect crystal's cell has 96 sites, and meshes that are about as dense. A learned potential proposed the defect's forms and the hops between them, some of several atoms at once, within about 4.5 Å of the boundary. An optimiser of ours then relaxed on r²SCAN's forces the forms that might be lowest, and the forms and saddles of the lowest routes, aiming at 0.03 eV/Å, on 4 k-points and with a Gaussian smearing of 0.25 eV. Those runs had no spin. It passed by those of the host's hops that the potential, corrected by the case's DFT results, put about 0.3 eV or more under their route's top. Hops in which atoms pass from site to site in a ring round the cell, or that take an antisite about half its width from the rest of the defect, were left out. Each relaxed hop was traced from end to end, in steps that move no atom by more than about 1 Å, so a short one may have no points but its ends and its top. No frequencies were calculated. Each energy is a single point on 28 k-points, with a search for lower electronic states, extrapolated from a smearing of 0.15 eV. There the program solves a few k-points and interpolates to the rest, and the search's trials take a coarser mesh. The other methods are such single points on r²SCAN's deciding structures, on 28 k-points, scaled to their own volume of NiSi2: PBEsol (360 eV, lengths × 1.0007) and RPBE (360 eV, lengths × 1.0174). Lengths, charges and moments are r²SCAN's. A route is a chain of hops that carries P on without end, at least partly along the named direction, and its migration barrier is its highest point over that defect's lowest form. A guest and its vacancy or extra atom travel together, within about half the cell's width, so routes on which they part are left out. Of the host's atoms only Si was sent from site to site, so forms and routes with antisites weren't sought, though any that turned up count. They could raise or lower the barrier. Each migration barrier counts from the lowest state in its own cell, so where the boundary binds the mover it can have a higher one than the crystal and still carry more.", "known_errors": "In random cases without a gap, a second search, twice as hard and on another potential, changed the easiest direction's value by 0.03 eV on average (2% of the mean value), and by over 0.1 eV in 4 of 32, and the other direction's by 0.02 eV on average (1% of the mean value), and by over 0.1 eV in 3 of 32. In tests, mostly of metals' grain boundaries, a new search in a cell of about twice the area changed the easiest direction's value by 0.15 eV on average (8% of the mean value), and by over 0.1 eV in 7 of 12, and the other direction's by 0.13 eV on average (6% of the mean value), and by over 0.1 eV in 3 of 11. One ordered boundary or interface at 0 K isn't a real one, which is more disordered and has many routes. ", "lab_check": "Too few measurements could be compared to pass or fail our migration barriers in conducting compounds. The mean error of r²SCAN was 1.56 eV for 3 loosely measured activation energies of guests in films of TiN (205% of their size, with all of ours too high). Such measurements disagree widely, and a film may have open gaps between its grains.", "clean_boundary": {"method": "r²SCAN", "crystal": "fluorite", "sigma": 5, "disorientation_deg": 36.87, "energy_J_m2": 0.841, "excess_volume_A": 0.36, "roomiest_hole_radius_A": 2.58, "roomiest_hole_radius_in_the_bulk_A": 2.33, "repeat_in_coincidence_cells": 1, "found_by": "A search of 4,698 trials on interatomic potentials, ranked by the learned PET-MAD, varied the grains' slide, the boundary's number of atoms and its repeat, at the crystal's composition. r²SCAN relaxed the lowest candidates, and this is the lowest of those that ended soundly, or the simplest that ties with it."}, "doubts": ["At the boundary a lone Si vacancy's lowest form has antisites in r²SCAN. Those weren't sought systematically beside the guest, so the pair may be only metastable, and its values don't compare with that vacancy's."], "in_the_perfect_crystal": [{"defect": "P in place of Si, with one Si vacancy", "searched": {"PET-MAD": {"starts": 97, "forms": 5, "paths": 5}, "r²SCAN": {"forms": 2, "paths": 2}}, "forms": [{"form": "A", "P": {"neighbours_A": {"Ni": [2.3, 2.3, 2.37, 2.37], "Si": [2.72, 2.72, 2.72, 2.72, 2.87]}, "next_atom_beyond_those_A": 3.66, "Voronoi_volume_A3": 15.6, "from_the_nearest_Si_site_A": 0.12, "Bader_charge_e": -0.34}, "emptiest_Si_site_before_it_was_emptied": {"neighbours_A": {"Ni": [2.33, 2.33, 2.33, 2.33], "Si": [2.69, 2.69, 2.69, 2.69, 2.69, 2.69]}, "next_atom_beyond_those_A": 3.81, "Voronoi_volume_A3": 14.0}, "nearest_atom_to_that_site_now_A": 2.42, "P_to_that_A": 2.57, "over_the_lowest_form_eV": {"r²SCAN": 0.0}}, {"form": "B", "P": {"neighbours_A": {"Ni": [2.28, 2.34, 2.34, 2.35], "Si": [2.72, 2.72, 2.73, 2.74, 2.74, 2.74]}, "next_atom_beyond_those_A": 3.78, "Voronoi_volume_A3": 14.3, "from_the_nearest_Si_site_A": 0.01, "Bader_charge_e": -0.34}, "emptiest_Si_site_before_it_was_emptied": {"neighbours_A": {"Ni": [2.33, 2.33, 2.33, 2.33], "Si": [2.69, 2.69, 2.69, 2.69, 2.69, 2.69]}, "next_atom_beyond_those_A": 3.81, "Voronoi_volume_A3": 14.0}, "nearest_atom_to_that_site_now_A": 2.43, "P_to_that_A": 3.8, "over_the_lowest_form_eV": {"r²SCAN": 0.25}}], "main_hops": [{"hop": 1, "between_forms": ["A", "A"], "atoms_that_move_A": [["P", 2.45]], "P_at_the_top": {"neighbours_A": {"Ni": [2.18, 2.18]}, "next_atom_beyond_those_A": 2.54, "Voronoi_volume_A3": 16.2, "Bader_charge_e": -0.46}, "top_over_its_two_ends_eV": {"r²SCAN": [1.11, 1.11]}, "top_over_the_lowest_form_eV": {"r²SCAN": 1.11}}, {"hop": 2, "between_forms": ["A", "B"], "atoms_that_move_A": [["Si", 2.5]], "Si_at_the_top": {"neighbours_A": {"Ni": [2.13, 2.14]}, "next_atom_beyond_those_A": 2.77, "Voronoi_volume_A3": 17.4, "Bader_charge_e": 0.65}, "top_over_its_two_ends_eV": {"r²SCAN": [1.47, 1.22]}, "top_over_the_lowest_form_eV": {"r²SCAN": 1.47}}], "lowest_route_in_any_direction": {"hops_in_a_repeat": 6, "repeat_A": 3.8, "highest_hop": 2, "migration_barrier_eV": {"r²SCAN": 1.47, "PBEsol": 1.32, "RPBE": 1.28}}}], "at_the_boundary": [{"defect": "P in place of Si, with one Si vacancy", "searched": {"PET-MAD": {"starts": 672, "forms": 429, "paths": 767}, "r²SCAN": {"forms": 46, "paths": 30, "further_tops_looked_at": 24}}, "forms": [{"form": "A", "P": {"height_A": 0.23, "neighbours_A": {"Ni": [2.21], "Si": [2.27, 2.27, 2.28]}, "next_atom_beyond_those_A": 3.16, "Voronoi_volume_A3": 17.6, "from_the_nearest_Si_site_A": 0.15, "Bader_charge_e": -1.35}, "emptiest_Si_site_before_it_was_emptied": {"height_A": 1.82, "neighbours_A": {"Ni": [2.25, 2.34, 2.35], "Si": [2.48, 2.61, 2.64, 2.67, 2.74, 2.78]}, "next_atom_beyond_those_A": 3.3, "Voronoi_volume_A3": 14.9}, "nearest_atom_to_that_site_now_A": 2.4, "P_to_that_A": 2.4, "host_atoms_well_off_their_sites": 1, "over_the_lowest_form_eV": {"r²SCAN": 0.0}}, {"form": "B", "P": {"height_A": 0.23, "neighbours_A": {"Ni": [2.21], "Si": [2.28, 2.28, 2.28]}, "next_atom_beyond_those_A": 3.16, "Voronoi_volume_A3": 17.7, "from_the_nearest_Si_site_A": 0.15, "Bader_charge_e": -1.34}, "emptiest_Si_site_before_it_was_emptied": {"height_A": 1.82, "neighbours_A": {"Ni": [2.25, 2.34, 2.35], "Si": [2.48, 2.61, 2.64, 2.67, 2.74, 2.78]}, "next_atom_beyond_those_A": 3.3, "Voronoi_volume_A3": 14.9}, "nearest_atom_to_that_site_now_A": 2.41, "P_to_that_A": 2.41, "over_the_lowest_form_eV": {"r²SCAN": 0.07}}, {"form": "C", "P": {"height_A": 0.84, "neighbours_A": {"Ni": [2.26, 2.3, 2.35, 2.48], "Si": [2.33]}, "next_atom_beyond_those_A": 2.83, "Voronoi_volume_A3": 15.9, "from_the_nearest_Si_site_A": 0.2, "Bader_charge_e": -0.61}, "emptiest_Si_site_before_it_was_emptied": {"height_A": 0.97, "neighbours_A": {"Ni": [2.32, 2.33, 2.34], "Si": [2.41, 2.52, 2.63, 2.64, 2.76, 2.89]}, "next_atom_beyond_those_A": 3.64, "Voronoi_volume_A3": 14.8}, "nearest_atom_to_that_site_now_A": 2.32, "P_to_that_A": 2.32, "over_the_lowest_form_eV": {"r²SCAN": 0.73}}, {"form": "D", "P": {"height_A": 0.89, "neighbours_A": {"Si": [2.3, 2.49], "Ni": [2.33, 2.36, 2.39, 2.39]}, "next_atom_beyond_those_A": 2.81, "Voronoi_volume_A3": 15.1, "from_the_nearest_Si_site_A": 0.12, "Bader_charge_e": -0.74}, "emptiest_Si_site_before_it_was_emptied": {"height_A": 1.84, "neighbours_A": {"Ni": [2.33, 2.33, 2.34], "Si": [2.38, 2.61, 2.62, 2.69, 2.78]}, "next_atom_beyond_those_A": 3.02, "Voronoi_volume_A3": 15.1}, "nearest_atom_to_that_site_now_A": 2.38, "P_to_that_A": 2.91, "over_the_lowest_form_eV": {"r²SCAN": 0.78}}, {"form": "E", "P": {"height_A": 1.14, "neighbours_A": {"Ni": [2.29, 2.33, 2.36, 2.36], "Si": [2.47, 2.54]}, "next_atom_beyond_those_A": 2.82, "Voronoi_volume_A3": 16.4, "from_the_nearest_Si_site_A": 0.06, "Bader_charge_e": -0.49}, "emptiest_Si_site_before_it_was_emptied": {"height_A": 1.16, "neighbours_A": {"Ni": [2.29, 2.35, 2.35], "Si": [2.47, 2.52, 2.66, 2.71]}, "next_atom_beyond_those_A": 2.92, "Voronoi_volume_A3": 16.0}, "nearest_atom_to_that_site_now_A": 2.31, "P_to_that_A": 2.96, "over_the_lowest_form_eV": {"r²SCAN": 0.79}}, {"form": "F", "P": {"height_A": 0.83, "neighbours_A": {"Ni": [2.31, 2.32, 2.35, 2.37], "Si": [2.31, 2.45]}, "next_atom_beyond_those_A": 2.88, "Voronoi_volume_A3": 14.4, "from_the_nearest_Si_site_A": 0.08, "Bader_charge_e": -0.68}, "emptiest_Si_site_before_it_was_emptied": {"height_A": 1.82, "neighbours_A": {"Ni": [2.25, 2.34, 2.35], "Si": [2.48, 2.61, 2.64, 2.67, 2.74, 2.78]}, "next_atom_beyond_those_A": 3.3, "Voronoi_volume_A3": 14.9}, "nearest_atom_to_that_site_now_A": 2.39, "P_to_that_A": 3.86, "over_the_lowest_form_eV": {"r²SCAN": 0.88}}, {"form": "G", "P": {"height_A": 0.88, "neighbours_A": {"Ni": [2.27, 2.3, 2.41], "Si": [2.35]}, "next_atom_beyond_those_A": 2.7, "Voronoi_volume_A3": 17.0, "from_the_nearest_Si_site_A": 0.25, "Bader_charge_e": -0.58}, "emptiest_Si_site_before_it_was_emptied": {"height_A": 0.88, "neighbours_A": {"Ni": [2.35, 2.38, 2.38, 2.45], "Si": [2.37, 2.52, 2.75, 2.89, 3.02]}, "next_atom_beyond_those_A": 3.46, "Voronoi_volume_A3": 14.8}, "nearest_atom_to_that_site_now_A": 1.81, "P_to_that_A": 2.29, "host_atoms_well_off_their_sites": 2, "over_the_lowest_form_eV": {"r²SCAN": 1.01}}, {"form": "H", "P": {"height_A": 1.16, "neighbours_A": {"Ni": [2.24, 2.25, 2.36], "Si": [2.56, 2.63, 2.75]}, "next_atom_beyond_those_A": 3.18, "Voronoi_volume_A3": 18.3, "from_the_nearest_Si_site_A": 0.24, "Bader_charge_e": -0.35}, "emptiest_Si_site_before_it_was_emptied": {"height_A": 1.1, "neighbours_A": {"Ni": [2.34, 2.35, 2.39, 2.42], "Si": [2.47, 2.53, 2.78, 2.92]}, "next_atom_beyond_those_A": 3.05, "Voronoi_volume_A3": 15.5}, "nearest_atom_to_that_site_now_A": 2.24, "P_to_that_A": 2.24, "over_the_lowest_form_eV": {"r²SCAN": 1.37}}, {"form": "I", "P": {"height_A": 1.2, "neighbours_A": {"Ni": [2.23, 2.32, 2.34], "Si": [2.34, 2.44]}, "next_atom_beyond_those_A": 2.71, "Voronoi_volume_A3": 16.4, "from_the_nearest_Si_site_A": 0.12, "Bader_charge_e": -0.7}, "emptiest_Si_site_before_it_was_emptied": {"height_A": 1.1, "neighbours_A": {"Ni": [2.34, 2.35, 2.39, 2.42], "Si": [2.47, 2.53, 2.78, 2.92]}, "next_atom_beyond_those_A": 3.05, "Voronoi_volume_A3": 15.5}, "nearest_atom_to_that_site_now_A": 2.29, "P_to_that_A": 2.99, "over_the_lowest_form_eV": {"r²SCAN": 1.39}}, {"form": "J", "P": {"height_A": 1.16, "neighbours_A": {"Ni": [2.26, 2.29, 2.31], "Si": [2.43, 2.55, 2.73, 2.75]}, "next_atom_beyond_those_A": 3.02, "Voronoi_volume_A3": 16.2, "from_the_nearest_Si_site_A": 0.11, "Bader_charge_e": -0.51}, "emptiest_Si_site_before_it_was_emptied": {"height_A": 2.03, "neighbours_A": {"Ni": [2.25, 2.28, 2.31, 2.36], "Si": [2.53, 2.66, 2.67, 2.72, 2.73]}, "next_atom_beyond_those_A": 3.46, "Voronoi_volume_A3": 13.8}, "nearest_atom_to_that_site_now_A": 2.31, "P_to_that_A": 3.57, "over_the_lowest_form_eV": {"r²SCAN": 1.78}}], "main_hops": [{"hop": 1, "between_forms": ["G", "C"], "atoms_that_move_A": [["P", 2.09], ["Ni", 1.41]], "P_at_the_top": {"height_A": 0.94, "neighbours_A": {"Ni": [2.15, 2.21, 2.23], "Si": [2.47]}, "next_atom_beyond_those_A": 2.78, "Voronoi_volume_A3": 15.5, "Bader_charge_e": -0.41}, "top_over_its_two_ends_eV": {"r²SCAN": [0.69, 0.97]}, "top_over_the_lowest_form_eV": {"r²SCAN": 1.7}}, {"hop": 2, "between_forms": ["one that isn't listed", "one that isn't listed"], "atoms_that_move_A": [["Si", 2.42]], "Si_at_the_top": {"height_A": 1.73, "neighbours_A": {"Ni": [2.09, 2.12]}, "next_atom_beyond_those_A": 2.69, "Voronoi_volume_A3": 18.6, "Bader_charge_e": 0.75}, "top_over_the_lowest_form_eV": {"r²SCAN": 1.81}}, {"hop": 3, "between_forms": ["F", "D"], "atoms_that_move_A": [["Si", 2.39]], "Si_at_the_top": {"height_A": 1.57, "neighbours_A": {"Ni": [2.11, 2.14]}, "next_atom_beyond_those_A": 2.7, "Voronoi_volume_A3": 18.8, "Bader_charge_e": 0.66}, "top_over_its_two_ends_eV": {"r²SCAN": [0.96, 1.06]}, "top_over_the_lowest_form_eV": {"r²SCAN": 1.84}}, {"hop": 4, "between_forms": ["I", "E"], "atoms_that_move_A": [["P", 3.02], ["Si", 0.89]], "P_at_the_top": {"height_A": 0.91, "neighbours_A": {"Ni": [2.4, 2.44, 2.55], "Si": [2.41, 2.42]}, "next_atom_beyond_those_A": 2.82, "Voronoi_volume_A3": 17.2, "Bader_charge_e": -0.54}, "top_over_its_two_ends_eV": {"r²SCAN": [0.65, 1.24]}, "top_over_the_lowest_form_eV": {"r²SCAN": 2.03}}, {"hop": 5, "between_forms": ["J", "one that isn't listed"], "atoms_that_move_A": [["Si", 1.55]], "Si_at_the_top": {"height_A": 1.79, "neighbours_A": {"Ni": [2.17, 2.25], "Si": [2.32]}, "next_atom_beyond_those_A": 2.76, "Voronoi_volume_A3": 16.4, "Bader_charge_e": 0.57}, "top_over_the_lowest_form_eV": {"r²SCAN": 2.1}}, {"hop": 6, "between_forms": ["one that isn't listed", "one that isn't listed"], "atoms_that_move_A": [["Si", 2.43]], "Si_at_the_top": {"height_A": 2.56, "neighbours_A": {"Ni": [2.13, 2.16]}, "next_atom_beyond_those_A": 2.71, "Voronoi_volume_A3": 18.0, "Bader_charge_e": 0.59}, "top_over_the_lowest_form_eV": {"r²SCAN": 2.11}}, {"hop": 7, "between_forms": ["H", "J"], "atoms_that_move_A": [["Si", 2.28]], "Si_at_the_top": {"height_A": 1.47, "neighbours_A": {"Ni": [2.19, 2.29]}, "next_atom_beyond_those_A": 2.61, "Voronoi_volume_A3": 17.5, "Bader_charge_e": 0.43}, "top_over_its_two_ends_eV": {"r²SCAN": [0.78, 0.37]}, "top_over_the_lowest_form_eV": {"r²SCAN": 2.16}}], "lowest_route_along_[001]": {"hops_in_a_repeat": 15, "repeat_A": {"[001]": 5.39, "[1-30]": 0.0}, "highest_hop": 3, "migration_barrier_eV": {"r²SCAN": 1.84, "PBEsol": 1.58, "RPBE": 1.6}}, "lowest_route_along_[1-30]": {"hops_in_a_repeat": 35, "repeat_A": {"[001]": 5.39, "[1-30]": 8.52}, "highest_hop": 7, "migration_barrier_eV": {"r²SCAN": 2.16, "PBEsol": 1.88, "RPBE": 1.84}}}], "result": {"in the perfect crystal": {"migration_barrier_eV": {"r²SCAN": 1.47, "PBEsol": 1.32, "RPBE": 1.28}}, "along [001]": {"migration_barrier_eV": {"r²SCAN": 1.84, "PBEsol": 1.58, "RPBE": 1.6}}, "along [1-30]": {"migration_barrier_eV": {"r²SCAN": 2.16, "PBEsol": 1.88, "RPBE": 1.84}}, "easiest_direction_less_the_perfect_crystal_eV": {"r²SCAN": 0.37, "PBEsol": 0.26, "RPBE": 0.32}, "with_the_segregation_energy_counted": {"about": "That difference plus the segregation energy is the change in the activation energy of the flux that this defect carries, while it's dilute and in equilibrium with the perfect crystal. A strongly bound one soon fills its sites, and then gains less. Another defect may carry more."}, "log10_rates": {"about": "The common logarithm of (kT/h) exp(−E/kT), per second, with that migration barrier as E. The prefactor is assumed, and entropies and correlation are left out, so it may be off by a few powers of ten. It's for a defect that is already there.", "at_100_C": {"easiest direction": {"r²SCAN": -12.0, "PBEsol": -8.4, "RPBE": -8.7, "spread": 3.6}, "perfect crystal": {"r²SCAN": -7.0, "PBEsol": -4.9, "RPBE": -4.4, "spread": 2.6}}, "at_400_C": {"easiest direction": {"r²SCAN": -0.6, "PBEsol": 1.3, "RPBE": 1.2, "spread": 1.9}, "perfect crystal": {"r²SCAN": 2.1, "PBEsol": 3.3, "RPBE": 3.6, "spread": 1.5}}}}, "structures": {"of": "P in place of Si, with one Si vacancy, at the boundary, relaxed in r²SCAN", "cell_A": [[5.3861, 8.5162, 0.0], [-5.3861, 8.5162, 0.0], [0.0, 0.0, 24.5604]], "boundary_at_z_A": 12.28, "symbols": "Ni Ni Ni Ni Ni Ni Ni Ni Ni Ni Si Si Si Si Si Si Si Si Si Si Si Si Si Si Si Si Ni Ni Ni Ni Ni Ni Ni Ni Ni Ni Ni Ni Ni Ni Ni Ni Ni Ni Ni Ni Ni Ni Ni Ni Ni Ni Ni Ni Ni Ni Ni Ni Ni Ni Ni Ni Ni Ni Ni Ni Ni Ni Ni Ni Ni Ni Si Si Si Si Si Si Si Si Si Si Si Si Si Si Si Si Si Si Si Si Si Si Si Si Si Si Si Si Si Si Si Si Si Si Si Si Si Si Si Si Si Si Si Si Si Si Si Si Si Si Si Si Si Si Si Si Si Si Si Si Si Si Si Si Si Si Si Si Si Si Si Si Si Si Si Si Si Si Si Si Si Si Si Si Si Si Si Si Si Si Si Si Si Si P", "lowest_form_A": [[2.83, 5.17, 0.98], [0.07, 2.16, 1.95], [5.24, 6.17, 22.59], [2.83, 0.36, 23.68], [1.24, 7.05, 24.38], [2.83, 13.69, 0.98], [0.07, 10.68, 1.95], [5.24, 14.68, 22.59], [2.83, 8.87, 23.68], [1.24, 15.56, 24.38], [1.49, 0.48, 1.1], [3.96, 0.62, 1.16], [1.39, 1.93, 22.72], [4.0, 2.03, 22.74], [3.91, 4.52, 23.6], [1.41, 4.79, 23.68], [4.14, 7.03, 24.36], [0.13, 2.95, 24.47], [1.49, 9.0, 1.1], [3.96, 9.14, 1.16], [1.39, 10.44, 22.72], [4.0, 10.54, 22.74], [3.91, 13.04, 23.6], [1.41, 13.3, 23.68], [4.14, 15.54, 24.36], [0.13, 11.46, 24.47], [2.79, 8.31, 3.03], [0.1, 5.72, 3.65], [2.8, 3.21, 4.5], [0.12, 0.64, 5.43], [2.78, 6.56, 6.28], [0.12, 4.02, 6.99], [2.85, 1.46, 7.94], [0.08, 7.4, 8.78], [2.8, 4.84, 9.58], [0.18, 2.37, 10.31], [2.65, 8.15, 11.37], [5.01, 1.07, 12.58], [2.55, 3.33, 13.29], [5.29, 6.34, 14.1], [2.6, 0.17, 15.31], [5.28, 2.83, 15.95], [2.6, 5.32, 16.78], [5.24, 7.86, 17.65], [2.62, 1.96, 18.54], [5.3, 4.5, 19.29], [2.58, 7.08, 20.21], [5.34, 1.13, 21.05], [2.61, 3.7, 21.84], [2.79, 16.83, 3.02], [0.1, 14.24, 3.67], [2.78, 11.74, 4.51], [0.11, 9.14, 5.44], [2.79, 15.09, 6.27], [0.09, 12.56, 7.02], [2.79, 9.98, 7.92], [0.04, 15.99, 8.73], [2.85, 13.3, 9.55], [0.15, 10.87, 10.41], [2.79, 16.87, 11.47], [4.11, 10.06, 12.07], [2.62, 11.93, 13.28], [5.31, 14.78, 14.27], [2.52, 8.74, 15.2], [5.3, 11.26, 15.96], [2.6, 13.82, 16.77], [5.29, 16.42, 17.7], [2.62, 10.46, 18.53], [5.3, 13.02, 19.26], [2.57, 15.6, 20.19], [5.34, 9.64, 21.03], [2.61, 12.22, 21.83], [1.44, 6.65, 2.03], [4.1, 6.66, 2.15], [4.11, 4.0, 2.64], [1.48, 4.0, 2.64], [1.43, 1.51, 3.69], [4.15, 1.5, 3.72], [1.42, 7.42, 4.59], [4.16, 7.44, 4.64], [1.46, 4.88, 5.32], [4.13, 4.88, 5.34], [4.14, 2.34, 6.22], [1.49, 2.32, 6.22], [4.12, 8.3, 7.1], [1.45, 8.27, 7.12], [4.17, 5.71, 7.96], [1.43, 5.7, 7.93], [1.48, 3.16, 8.7], [4.18, 3.18, 8.78], [1.5, 0.51, 9.66], [4.15, 0.61, 9.8], [4.11, 6.61, 10.41], [1.42, 6.52, 10.46], [1.52, 3.99, 11.33], [4.0, 3.71, 11.5], [1.2, 1.5, 12.08], [3.85, 8.06, 13.34], [1.26, 7.96, 13.32], [3.92, 1.86, 14.36], [1.29, 1.82, 14.42], [1.28, 4.49, 14.96], [3.89, 4.51, 14.91], [3.93, 7.02, 15.87], [1.24, 7.02, 15.97], [3.97, 1.1, 16.85], [1.23, 1.06, 16.91], [3.94, 3.66, 17.62], [1.27, 3.63, 17.59], [1.27, 6.21, 18.48], [3.91, 6.19, 18.49], [1.24, 0.24, 19.35], [3.96, 0.25, 19.39], [1.26, 2.84, 20.19], [3.98, 2.82, 20.2], [3.94, 5.37, 20.97], [1.24, 5.35, 20.99], [3.97, 7.95, 21.87], [1.31, 7.91, 22.08], [1.44, 15.17, 2.04], [4.1, 15.18, 2.14], [4.1, 12.51, 2.64], [1.47, 12.52, 2.65], [1.42, 10.02, 3.7], [4.14, 10.03, 3.72], [1.42, 15.94, 4.6], [4.16, 15.96, 4.63], [1.45, 13.41, 5.37], [4.13, 13.41, 5.34], [4.12, 10.84, 6.22], [1.46, 10.86, 6.22], [4.14, 16.79, 7.13], [1.46, 16.81, 7.14], [4.14, 14.21, 7.93], [1.43, 14.26, 8.02], [1.44, 11.72, 8.73], [4.17, 11.68, 8.7], [1.43, 9.1, 9.6], [4.14, 9.15, 9.76], [3.93, 15.12, 10.46], [1.53, 12.68, 11.29], [4.03, 12.32, 11.37], [1.73, 10.24, 11.9], [5.34, 14.11, 12.19], [3.88, 16.4, 13.46], [1.43, 16.45, 13.4], [3.94, 10.39, 14.3], [1.15, 10.4, 14.28], [1.28, 13.03, 14.89], [3.93, 12.99, 14.95], [3.98, 15.51, 15.98], [1.21, 15.49, 15.93], [3.93, 9.59, 16.82], [1.23, 9.62, 16.86], [3.94, 12.15, 17.59], [1.26, 12.15, 17.61], [1.26, 14.71, 18.47], [3.92, 14.72, 18.48], [1.26, 8.77, 19.38], [3.96, 8.75, 19.36], [1.27, 11.35, 20.19], [3.98, 11.34, 20.18], [3.94, 13.88, 20.96], [1.25, 13.87, 20.99], [3.96, 16.46, 21.87], [1.31, 16.42, 22.08], [5.26, 5.53, 12.05]], "top_of_the_easiest_route_A": [[2.83, 5.17, 0.98], [0.07, 2.16, 1.95], [5.24, 6.17, 22.59], [2.83, 0.36, 23.68], [1.24, 7.05, 24.38], [2.83, 13.69, 0.98], [0.07, 10.68, 1.95], [5.24, 14.68, 22.59], [2.83, 8.87, 23.68], [1.24, 15.56, 24.38], [1.49, 0.48, 1.1], [3.96, 0.62, 1.16], [1.39, 1.93, 22.72], [4.0, 2.03, 22.74], [3.91, 4.52, 23.6], [1.41, 4.79, 23.68], [4.14, 7.03, 24.36], [0.13, 2.95, 24.47], [1.49, 9.0, 1.1], [3.96, 9.14, 1.16], [1.39, 10.44, 22.72], [4.0, 10.54, 22.74], [3.91, 13.04, 23.6], [1.41, 13.3, 23.68], [4.14, 15.54, 24.36], [0.13, 11.46, 24.47], [2.78, 8.3, 3.02], [0.09, 5.71, 3.65], [2.77, 3.21, 4.51], [0.08, 0.62, 5.43], [2.76, 6.56, 6.28], [0.07, 4.02, 7.0], [2.81, 1.41, 7.89], [0.02, 7.45, 8.73], [2.83, 4.66, 9.49], [0.16, 2.38, 10.33], [2.56, 8.37, 11.48], [4.08, 1.54, 12.1], [2.58, 3.36, 13.26], [5.3, 6.32, 14.19], [2.58, 0.2, 15.26], [5.3, 2.79, 15.95], [2.62, 5.31, 16.77], [5.29, 7.9, 17.7], [2.63, 1.95, 18.55], [5.31, 4.5, 19.27], [2.58, 7.09, 20.2], [5.35, 1.13, 21.05], [2.61, 3.7, 21.84], [2.78, 16.83, 3.03], [0.08, 14.23, 3.65], [2.79, 11.71, 4.48], [0.11, 9.13, 5.42], [2.78, 15.04, 6.26], [0.13, 12.54, 6.95], [2.79, 9.98, 7.95], [0.1, 15.95, 8.7], [2.77, 13.35, 9.6], [0.11, 10.91, 10.32], [2.58, 16.68, 11.39], [4.3, 10.0, 12.18], [2.57, 11.85, 13.31], [5.32, 14.9, 14.21], [2.62, 8.72, 15.32], [5.32, 11.34, 15.94], [2.61, 13.84, 16.78], [5.28, 16.41, 17.7], [2.63, 10.48, 18.55], [5.31, 13.02, 19.28], [2.58, 15.6, 20.21], [5.35, 9.64, 21.05], [2.61, 12.22, 21.84], [1.44, 6.64, 2.03], [4.09, 6.66, 2.14], [4.1, 3.99, 2.64], [1.47, 4.0, 2.64], [1.41, 1.5, 3.69], [4.14, 1.5, 3.71], [1.42, 7.4, 4.59], [4.14, 7.43, 4.64], [1.43, 4.89, 5.36], [4.12, 4.89, 5.35], [4.13, 2.31, 6.19], [1.44, 2.32, 6.21], [4.1, 8.28, 7.14], [1.44, 8.28, 7.14], [4.15, 5.7, 7.96], [1.42, 5.71, 8.0], [1.42, 3.12, 8.66], [4.19, 3.11, 8.61], [1.41, 0.58, 9.59], [4.09, 0.61, 9.78], [2.67, 6.41, 10.71], [1.48, 4.07, 11.3], [1.37, 1.55, 12.04], [5.2, 5.57, 12.08], [3.92, 8.05, 13.39], [1.41, 7.96, 13.46], [3.96, 1.87, 14.32], [1.26, 1.86, 14.38], [1.29, 4.54, 14.89], [3.92, 4.51, 14.92], [3.98, 7.0, 15.95], [1.25, 7.01, 15.99], [3.96, 1.09, 16.85], [1.25, 1.09, 16.9], [3.95, 3.64, 17.61], [1.28, 3.64, 17.61], [1.28, 6.2, 18.48], [3.93, 6.2, 18.48], [1.26, 0.25, 19.38], [3.96, 0.25, 19.39], [1.27, 2.84, 20.19], [3.99, 2.83, 20.19], [3.94, 5.37, 20.96], [1.25, 5.36, 20.99], [3.97, 7.94, 21.87], [1.31, 7.91, 22.08], [1.43, 15.16, 2.03], [4.09, 15.18, 2.14], [4.1, 12.51, 2.63], [1.47, 12.51, 2.64], [1.42, 10.01, 3.68], [4.14, 10.01, 3.71], [1.4, 15.92, 4.59], [4.16, 15.94, 4.62], [1.46, 13.38, 5.3], [4.12, 13.38, 5.32], [4.1, 10.84, 6.22], [1.48, 10.83, 6.2], [4.12, 16.77, 7.08], [1.45, 16.77, 7.08], [4.14, 14.21, 7.96], [1.4, 14.22, 7.94], [1.44, 11.7, 8.72], [4.14, 11.69, 8.75], [1.41, 9.07, 9.64], [4.11, 9.08, 9.83], [4.03, 15.14, 10.43], [1.32, 15.05, 10.45], [1.51, 12.52, 11.36], [4.0, 12.26, 11.47], [1.16, 10.08, 12.12], [5.3, 14.14, 12.13], [3.9, 16.57, 13.35], [1.41, 16.4, 13.39], [3.96, 10.39, 14.36], [1.31, 10.37, 14.46], [1.29, 13.04, 14.92], [3.92, 13.05, 14.92], [3.97, 15.54, 15.95], [1.24, 15.52, 15.96], [3.99, 9.63, 16.87], [1.25, 9.6, 16.92], [3.96, 12.17, 17.6], [1.27, 12.16, 17.6], [1.28, 14.72, 18.48], [3.93, 14.72, 18.49], [1.26, 8.77, 19.38], [3.97, 8.77, 19.39], [1.27, 11.36, 20.19], [3.99, 11.35, 20.2], [3.94, 13.88, 20.97], [1.25, 13.87, 20.99], [3.97, 16.46, 21.88], [1.31, 16.42, 22.08], [3.93, 3.77, 11.4]]}, "run_times": ["search for forms and paths on the learned potential PET-MAD (167 atoms): 12,504 s on 16 vCPUs (AMD EPYC).", "r²SCAN relaxations of forms, paths and saddles in the DFT code, 23 runs (167 atoms): 12 to 132 s each on one H100.", "force constants on the learned potential PET-MAD, from which DFT's optimiser starts, 17 runs (167 atoms): 52 to 371 s each on 8 vCPUs (AMD EPYC, Intel Xeon).", "search for forms and paths on the learned potential PET-MAD, 15 runs (95 to 167 atoms): 4 to 590 s each on 8 vCPUs (AMD EPYC, Intel Xeon).", "r²SCAN single point, with a search for lower electronic states, in the DFT code, 17 runs (167 atoms): 32 to 52 s each on one H100.", "PBEsol stresses of the perfect crystal, for its lattice, in the DFT code (3 atoms): 6 s on 16 vCPUs (AMD EPYC).", "PBEsol single point, with a search for lower electronic states, in the DFT code, 5 runs (167 atoms): 19 to 31 s each on one H100.", "RPBE stresses of the perfect crystal, for its lattice, in the DFT code (3 atoms): 6 s on 16 vCPUs (AMD EPYC).", "RPBE single point, with a search for lower electronic states, in the DFT code, 5 runs (167 atoms): 21 to 32 s each on one H100.", "r²SCAN single point, with a search for lower electronic states, in the DFT code (168 atoms): 42 s on one H200.", "PBEsol single point, with a search for lower electronic states, in the DFT code (168 atoms): 24 s on one H200.", "RPBE single point, with a search for lower electronic states, in the DFT code (168 atoms): 18 s on one H200.", "r²SCAN relaxations of forms, paths and saddles in the DFT code, 3 runs (95 atoms): 223 to 348 s each on 8 vCPUs (AMD EPYC 9755).", "r²SCAN single point, with a search for lower electronic states, in the DFT code, 5 runs (95 to 96 atoms): 428 to 568 s each on 8 vCPUs (AMD EPYC, AMD EPYC 9755, Intel Xeon).", "PBEsol single point, with a search for lower electronic states, in the DFT code, 3 runs (95 to 96 atoms): 183 to 217 s each on 8 vCPUs (AMD EPYC, AMD EPYC 9755).", "RPBE single point, with a search for lower electronic states, in the DFT code, 3 runs (95 to 96 atoms): 196 to 212 s each on 8 vCPUs (AMD EPYC, AMD EPYC 9755, Intel Xeon 6975P-C)."]}